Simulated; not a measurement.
{"formula": "YZn3Si", "space_group": "I4mm", "property": "Bader charges", "method": {"name": "r²SCAN, with Bader's analysis of the density", "program": "our DFT code", "known_error": "In our tests on over 100 crystals, our DFT code's and VASP's mean charges of an element differed by 0.01 e in the median, and by about 0.3 e at most, in perchlorates, where our DFT code's match a calculation with all the electrons."}, "notes": ["Sites are numbered by element in the order of the structure's list, and are given only where an element's atoms differ by 0.05 e or more.", "A Bader charge is not an oxidation state: in a salt it's usually smaller, and in an alloy it also counts how the atoms share the space.", "Our own script averages the atoms' charges, and gives any maximum of the density on a bond between two like atoms of a non-metal or metalloid to those atoms.", "Electrons between the atoms, as in an electride, count as an atom's unless the density has a maximum there."], "structure": {"cell": {"a": 4.011, "c": 10.675}, "sites": [["Y", "2a", 0, 0, 0], ["Zn", "2a", 0, 0, 0.3805], ["Zn", "4b", 0, 0.5, 0.2429], ["Si", "2a", 0, 0, 0.6014]], "relaxed_in": "r²SCAN", "starting_structure": "a guess, made by putting other elements into another crystal's structure, and relaxing or resizing it with learned potentials"}, "values": {"mean_charges_e": {"Y": 1.67, "Zn": -0.23, "Si": -0.97}, "charges_of_unlike_sites_e": {"Zn1": -0.49, "Zn2": -0.1}, "mean_basin_volumes_Å3": {"Y": 16.0, "Zn": 16.3, "Si": 21.0}}, "ground_state": {"method": "r²SCAN", "program": "our DFT code", "energy_above_hull_meV_per_atom": 0, "magnetic_order": "none"}, "run_times": {"this_property": ["Our DFT code, r²SCAN single point with Bader charges (5 atoms, 972 k-points): 18 s on 4 vCPUs (AMD EPYC)."]}}